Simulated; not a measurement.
{"formula": "RaFe2S4", "space_group": "I4/m", "property": "effective masses", "method": {"name": "r²SCAN without spin–orbit coupling or phonons, as the bare bands' conductivity masses, averaged over each edge's carriers at 300 K", "program": "The DFT code and BoltzTraP2 26.3.1", "known_error": "We have no test on magnets or on bands as narrow as its electrons', whose masses depend strongly on the functional, and whose real carriers often hop as small polarons."}, "notes": ["A carrier's mass is the harmonic mean over directions.", "The distance to the next band is the least at one k-point, among the states within 0.1 eV of the edge.", "The moments are held in their order, which a real crystal may have lost at 300 K. Another order, even of nearly the same energy, can halve or double a heavy mass.", "Coordinates of k are in the reciprocal axes of the conventional cell.", "The remaining notes are on the crystal's structure and ground state.", "Nearly all the compounds of Ra from which the hull is built are copies of like elements' compounds, so a missing competing phase is likelier than usual.", "r²SCAN can choose the wrong magnetic order, or give one to a crystal that really has none."], "caution": "Some of these results are doubtful; see the notes after them.", "values": {"electron_mass_mₑ": 3.4, "electron_masses_by_direction_mₑ": {"in the ab plane": 3.7, "along c": 2.9}, "electron_density_of_states_mass_mₑ": 8.3, "effective_density_of_conduction_states_at_300_K_per_cm3": 6e+20, "conduction_bottom_at": "zone-boundary point k = (0.5, 0.5, 0)", "distance_to_the_next_conduction_band_of_its_spin_eV": 0.05, "hole_mass_mₑ": 1.9, "hole_masses_by_direction_mₑ": {"in the ab plane": 5.0, "along c": 0.84}, "hole_density_of_states_mass_mₑ": 6.4, "effective_density_of_valence_states_at_300_K_per_cm3": 4.1e+20, "valence_top_at": "near k = (0.38, 0.46, 0.5)", "distance_to_the_next_valence_band_of_its_spin_eV": 0.19}, "structure": {"cell": {"a": 7.871, "c": 5.35}, "sites": [["Ra", "2a", 0, 0, 0], ["Fe", "4d", 0, 0.5, 0.25], ["S", "8h", 0.1944, 0.3861, 0]], "relaxed_in": "r²SCAN", "starting_structure": "a guess, made by putting other elements into another crystal's structure, with its cell estimated from like compounds, by learned potentials and a fit to DFT's volumes"}, "ground_state": {"method": "r²SCAN", "program": "dft", "energy_above_hull_meV_per_atom": 0, "magnetic_order": "antiferromagnetic"}, "notes_on_the_results": {"notes": ["HSE06 puts the conduction bottom at zone-boundary point k = (1, 0, 0), so the electrons' masses may differ from these.", "The gap of these bands, 1.29 eV, is well under HSE06's, 2.40, but HSE06 can overstate the gaps of such compounds, so either may be the nearer.", "The remaining notes are on the crystal's structure and ground state.", "Without a U, the gap in r²SCAN of a compound with moments on an open d shell can be several times too narrow."]}, "run_times": {"this_property": ["r²SCAN single point with band energies, 5 runs (7 atoms, 256 k-points, spin-polarised): from 24 s (bands at 262 k-points) to 69 s (bands at 320 k-points) on 16 vCPUs, summing to 4.0 min.", "r²SCAN single point with band energies (7 atoms, 256 k-points, bands at 1 k-point, spin-polarised): 75 s on 4 vCPUs (Intel Xeon).", "BoltzTraP2, band interpolation and Boltzmann transport (7 atoms, 12 bands, 565 irreducible k-points): 7 s on 4 vCPUs (AMD EPYC).", "Together these used 70 vCPU-minutes."]}}